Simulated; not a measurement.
{"formula": "ScMnCo4", "space_group": "F-43m", "property": "Bader charges", "method": {"name": "r²SCAN, with Bader's analysis of the density", "program": "our DFT code", "known_error": "In our tests on over 100 crystals, our DFT code's and VASP's mean charges of an element differed by 0.01 e in the median, and by about 0.3 e at most, in perchlorates, where our DFT code's match a calculation with all the electrons."}, "notes": ["A Bader charge is not an oxidation state: in a salt it's usually smaller, and in an alloy it also counts how the atoms share the space.", "Our own script averages the atoms' charges, and gives any maximum of the density on a bond between two like atoms of a non-metal or metalloid to those atoms.", "Electrons between the atoms, as in an electride, count as an atom's unless the density has a maximum there.", "The remaining notes are on the crystal's structure and ground state.", "r²SCAN can give a metal moments that are too large, or that the real one lacks, and can choose the wrong order."], "structure": {"cell": {"a": 6.781}, "sites": [["Sc", "4a", 0, 0, 0], ["Mn", "4c", 0.25, 0.25, 0.25], ["Co", "16e", 0.6246, 0.6246, 0.6246]], "relaxed_in": "r²SCAN", "starting_structure": "a guess, made by putting other elements into another crystal's structure, and relaxing or resizing it with learned potentials"}, "values": {"mean_charges_e": {"Sc": 1.54, "Mn": 0.43, "Co": -0.49}, "mean_basin_volumes_Å3": {"Sc": 10.1, "Mn": 13.2, "Co": 13.7}}, "ground_state": {"method": "r²SCAN", "program": "our DFT code", "energy_above_hull_meV_per_atom": 0, "magnetic_order": "ferromagnetic"}, "run_times": {"this_property": ["Our DFT code, r²SCAN single point with Bader charges (6 atoms, 11×11×11 k-mesh, spin-polarised): 45 s on 4 vCPUs (AMD EPYC)."]}}